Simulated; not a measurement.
{"property": "how strain changes a point defect's energies", "host": "α-Al2O3", "formula": "Al2O3", "defect": "Si on a site of Al", "symbol": "Si_Al", "method": "Plane-wave PAW DFT, in a supercell of 190 sites with one k-point away from Γ, Gaussian smearing of 0.01 eV and no symmetry, at 0 K and without vibrations, dispersion or spin–orbit coupling. Each charge starts from its own lowest site, structure and spin, which a search of many sites, rebonded shapes and random moves had found in r²SCAN and HSE06, without strain and with an older build. HSE06 relaxed the atoms to 0.005 eV/Å without strain, and to 0.01 at each strain of the series. DD-r²SCAN and r²SCAN each moved the atoms again, without strain. Each method has its own lattice and elastic constants, and its cutoff's middle is 510 eV in HSE06, 570 eV in DD-r²SCAN and 570 eV in r²SCAN. DD-r²SCAN is a dielectric-dependent global hybrid on r²SCAN, whose 32.2% of exact exchange is the inverse of r²SCAN's optical permittivity. G₀W₀ gives only the slope of the host's gap, on r²SCAN's orbitals and lattice and among 4×4×4 k-points. Each relaxed cell was searched for lower electronic states. A strained one starts from the unstrained structure and magnetic order, so another form may come lower under strain. Dipoles come from the stress less the perfect supercell's, averaged over the defect's own symmetry. Charged formation energies have Kumagai and Oba's correction, with r²SCAN's static permittivity and its slope in the strain. Their dipoles take the band edge's own slope, in place of the program's estimated offset.", "known_error": "Against measurements, and as a share of their mean size, HSE06 missed the volumes of 12 dopants in Si, Ge, GaAs and diamond by 20% on average, the pressure shifts of 16 levels in Si, Ge, GaAs and InP by 19%, and the traceless dipoles of 6 defects in Si and diamond by 26%, with every clear sign right. Most of those levels' shifts are largely the band's own. No other host was checked, and so no oxide or nitride.", "definitions": "Strain and stress are positive in tension. The conventional cell's a lies along x and its b in the plane of x and y, and tensors are listed as xx, yy, zz, yz, xz and xy. The elastic dipole is minus the formation energy's slope in the strain, with the atoms' chemical potentials fixed. The relaxation volume is that energy's slope in the pressure, where 1 Å³ is 6.24 meV/GPa. It's the crystal's change of volume at a fixed number of sites. An atom's listed neighbours are only its nearest, and may leave out bonds that are over about a tenth longer. A charged defect's values depend on where its electrons go, and have the Fermi level tied to the valence band's top unless they name the conduction band. Where a strain splits either edge, dipoles and slopes take its mean, while the series takes the highest valence state and the lowest conduction one. Under biaxial strain the crystal is a film on the named plane with a free face, and under uniaxial stress a bar along the named direction with free sides, both by linear elasticity. The values hold only for the printed form and its copies under the host's symmetry. Any form on an unlike site or along an unlike bond wasn't strained, though it can lie close in energy and have slopes of the other sign.", "notes": ["By the search it can also take the charge -3 and -2, at which it wasn't strained."], "host_crystal": {"space_group": "R-3c", "a_b_c_Å": {"HSE06": [4.753, 4.753, 12.98], "DD-r²SCAN": [4.719, 4.719, 12.89], "r²SCAN": [4.759, 4.759, 12.996]}, "volume_per_atom_Å3": {"HSE06": 8.46, "DD-r²SCAN": 8.29, "r²SCAN": 8.5}, "bulk_modulus_GPa": {"HSE06": 258, "DD-r²SCAN": 277, "r²SCAN": 255}, "elastic_constants_in_HSE06_GPa": {"C11": 500, "C12": 166, "C13": 121, "C14": 21, "C24": -21, "C33": 503, "C44": 150, "C56": 21, "C66": 167}, "band_gap_eV": {"HSE06": 8.17, "DD-r²SCAN": 10.51, "r²SCAN": 7.15}, "gap_under_pressure_meV_per_GPa": {"HSE06": 51.3, "DD-r²SCAN": 50.2, "r²SCAN": 49.6, "G₀W₀": 56.8}, "dipole_to_add_per_unit_charge_for_the_conduction_band_in_HSE06_eV": [17.6, 17.6, 5.3, 0.0, 0.0, 0.0]}, "states": [{"charge": 1, "net_spin_μB": 0, "structure_in_HSE06": {"point_group_within_0.1_Å": "3", "in_words": "One Si has 6 O at 1.76 to 1.86 Å, and lies on a site of Al, which in the perfect crystal has 6 neighbours at a mean 1.91 Å.", "nearest_atoms_Å": ["Si 0.00 0.00 0.00", "O 0.70 1.38 0.84", "O -1.54 -0.08 0.84", "O 0.84 -1.30 0.84", "O -0.70 -1.22 -1.22", "O 1.41 0.00 -1.22", "O -0.71 1.22 -1.22"]}, "Bader_charges_and_volumes_in_HSE06": "Si +3.30 e and 2.6 Å³; the perfect host's Al +2.59 e and 3.1 Å³; the perfect host's O -1.72 e and 12.0 Å³", "elastic_dipole_eV": {"HSE06": [-7.2, -7.2, 1.6, 0.0, 0.0, 0.0], "DD-r²SCAN": [-7.6, -7.6, 1.3, 0.0, 0.0, 0.0], "r²SCAN": [-7.0, -7.0, 1.9, 0.0, 0.0, 0.0]}, "relaxation_volume_Å3": {"HSE06": -2.5, "DD-r²SCAN": -2.6, "r²SCAN": -2.4}, "relaxation_volume_with_the_Fermi_level_at_the_conduction_band_Å3": {"HSE06": 5.7, "DD-r²SCAN": 5.5, "r²SCAN": 5.6}, "slopes_of_the_formation_energy": {"meV_per_%_of_biaxial_strain": {"(0 0 1)": {"HSE06": 152, "DD-r²SCAN": 159, "r²SCAN": 148}}, "meV_per_%_of_strain_under_uniaxial_stress": {"[1 0 0]": {"HSE06": 53, "DD-r²SCAN": 56, "r²SCAN": 52}}}}, {"charge": -1, "net_spin_μB": 0, "structure_in_HSE06": {"point_group_within_0.1_Å": "3", "in_words": "One Si lies between the sites, with 3 O at 1.71 Å and 1 Al at 2.35 Å. A site of Al, which in the perfect crystal has 6 neighbours at a mean 1.91 Å, is empty, with 3 O at 1.84 to 1.85 Å and 3 O at 2.10 Å from its middle.", "nearest_atoms_Å": ["Si 0.00 0.00 0.68", "O -0.75 1.45 0.18", "O -0.88 -1.38 0.18", "O 1.63 -0.07 0.18", "O 0.77 -1.33 -2.11", "O -1.54 0.00 -2.11", "O 0.77 1.33 -2.11", "Al 0.00 0.00 3.03"]}, "Bader_charges_and_volumes_in_HSE06": "Si +1.79 e and 7.3 Å³", "elastic_dipole_eV": {"HSE06": [20.1, 20.1, 5.7, 0.0, 0.0, 0.0], "DD-r²SCAN": [21.1, 21.1, 5.7, 0.0, 0.0, 0.0], "r²SCAN": [20.0, 20.0, 5.3, 0.0, 0.0, 0.0]}, "relaxation_volume_Å3": {"HSE06": 9.3, "DD-r²SCAN": 9.0, "r²SCAN": 9.3}, "relaxation_volume_with_the_Fermi_level_at_the_conduction_band_Å3": {"HSE06": 1.1, "DD-r²SCAN": 1.0, "r²SCAN": 1.3}, "slopes_of_the_formation_energy": {"meV_per_%_of_biaxial_strain": {"(0 0 1)": {"HSE06": -375, "DD-r²SCAN": -395, "r²SCAN": -374}}, "meV_per_%_of_strain_under_uniaxial_stress": {"[1 0 0]": {"HSE06": -131, "DD-r²SCAN": -139, "r²SCAN": -132}}}}], "levels": [{"transition": "(+1/-1)", "above_the_valence_band_eV": {"HSE06": 7.07, "DD-r²SCAN": 8.44, "r²SCAN": 6.26}, "growth_of_its_distance_from_the_valence_band_meV_per_GPa": {"HSE06": 37, "DD-r²SCAN": 36, "r²SCAN": 36}, "growth_of_its_distance_from_the_conduction_band_meV_per_GPa": {"HSE06": 14, "DD-r²SCAN": 14, "r²SCAN": 13}}], "agreement_of_the_methods": "Each of the defect's volumes and slopes has 3 methods. Of the 10 that aren't close to zero, they agree on every sign, and their range is a median 6% of the largest size. They agree on the order of the charges' volumes.", "series_in_HSE06": {"hydrostatic_pressure": {"volume_change_%": [-1.5, 0.0, 1.5], "pressure_GPa": [3.99, 0.0, -3.74], "band_gap_eV": [8.369, 8.17, 7.973], "charge_+1": {"change_in_formation_energy_meV": [-61, 0, 60], "the_same_at_the_conduction_band_meV": [138, 0, -137], "mean_distance_from_Si_to_its_6_nearest_O_Å": [1.806, 1.813, 1.82]}, "charge_-1": {"change_in_formation_energy_meV": [222, 0, -225], "mean_distance_from_Si_to_its_3_nearest_O_Å": [1.706, 1.711, 1.715]}, "(+1/-1)_above_the_valence_band_eV": [7.215, 7.074, 6.931]}, "biaxial_strain_on_(0 0 1)": {"strain_%": [-2.0, -1.0, 0.0, 1.0, 2.0], "stress_GPa": [-13.01, -6.29, 0.0, 5.88, 11.37], "volume_change_per_unit_strain": 1.52, "band_gap_eV": [8.594, 8.408, 8.17, 7.843, 7.519], "rise_of_the_valence_top_beyond_its_mean_slope_meV": [222, 88, 0, -2, -6], "charge_+1": {"change_in_formation_energy_meV": [-82, -64, 0, 149, 294], "the_same_at_the_conduction_band_meV": [342, 174, 0, -178, -357], "mean_distance_from_Si_to_its_6_nearest_O_Å": [1.798, 1.805, 1.813, 1.82, 1.828]}, "charge_-1": {"change_in_formation_energy_meV": [499, 278, 0, -376, -760], "mean_distance_from_Si_to_its_3_nearest_O_Å": [1.694, 1.703, 1.711, 1.718, 1.725]}, "(+1/-1)_above_the_valence_band_eV": [7.364, 7.245, 7.074, 6.811, 6.547]}, "uniaxial_stress_along_[1 0 0]": {"strain_%": [-1.0, 0.0, 1.0], "stress_GPa": [-4.3, 0.0, 4.23], "volume_change_per_unit_strain": 0.53, "band_gap_eV": [8.242, 8.17, 8.053], "rise_of_the_valence_top_beyond_its_mean_slope_meV": [40, 0, 0], "charge_+1": {"change_in_formation_energy_meV": [-13, 0, 52], "the_same_at_the_conduction_band_meV": [59, 0, -65], "mean_distance_from_Si_to_its_6_nearest_O_Å": [1.81, 1.813, 1.815]}, "charge_-1": {"change_in_formation_energy_meV": [88, 0, -132], "mean_distance_from_Si_to_its_3_nearest_O_Å": [1.708, 1.711, 1.713]}, "(+1/-1)_above_the_valence_band_eV": [7.124, 7.074, 6.981]}}, "run_times": ["HSE06 relaxation and search for lower states of the perfect supercell, in the DFT code (190 atoms): 35 s on one H200.", "HSE06 relaxation and search for lower states, in the DFT code, 2 runs (190 atoms): 24 to 30 s each on one H200.", "HSE06 relaxations and searches for lower states under strain of the perfect supercell, in the DFT code (190 atoms): 43 s on one H100.", "HSE06 relaxations and searches for lower states under strain of the perfect supercell, in the DFT code, 2 runs (190 atoms): 41 to 74 s each on one H200.", "HSE06 relaxations and searches for lower states under strain, in the DFT code, 2 runs (190 atoms): 138 to 154 s each on one H200.", "DD-r²SCAN relaxation and search for lower states of the perfect supercell, in the DFT code (190 atoms): 36 s on one H200.", "DD-r²SCAN relaxation and search for lower states, in the DFT code, 2 runs (190 atoms): 35 to 41 s each on one H200.", "r²SCAN relaxation and search for lower states of the perfect supercell, in the DFT code (190 atoms): 118 s on 8 vCPUs (AMD EPYC).", "r²SCAN relaxation and search for lower states, in the DFT code, 2 runs (190 atoms): 174 to 235 s each on 8 vCPUs (Intel Xeon)."]}